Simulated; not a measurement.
{"subject": "Diffusion of Ti along the Σ5 (310)[001] symmetric tilt boundary of W (bcc)", "series": ["Solutes and the host's own atoms diffusing along the Σ5 (310)[001] symmetric tilt boundary of W (bcc), in which the moving element changes", "Diffusion of Ti along grain boundaries of W (bcc), in which the boundary changes", "Diffusion of Ti along the Σ5 (310)[001] symmetric tilt boundary of metals, in which the host changes"], "method": "Plane-wave PAW r²SCAN, at a cutoff of 360 eV, with no spin–orbit coupling, zero-point energy, tunnelling or entropy. The periodic cell has 130 sites and one defect, 9.4 Å from its images. Its size is fixed, as are the atoms at its second boundary, 13.3 Å away. The perfect crystal's cell has 128 sites, and meshes that are about as dense. A learned potential proposed the defect's forms and the hops between them, some of several atoms at once, within about 4.5 Å of the boundary. An optimiser of ours then relaxed on r²SCAN's forces the forms that might be lowest, and the forms and saddles of the lowest routes, aiming at 0.03 eV/Å, on 5 k-points and with a Gaussian smearing of 0.25 eV. Those runs had no spin. It passed by those of the host's hops that the potential, corrected by the case's DFT results, put about 0.3 eV or more under their route's top. Hops in which atoms pass from site to site in a ring round the cell were left out. Each relaxed hop was traced from end to end, in steps that move no atom by more than about 1 Å, so a short one may have no points but its ends and its top. No frequencies were calculated. Each energy is a single point on 26 k-points, with a search for lower electronic states, extrapolated from a smearing of 0.15 eV. There the program solves a few k-points and interpolates to the rest, and the search's trials take a coarser mesh. The other methods are such single points on r²SCAN's deciding structures, on 26 k-points, scaled to their own volume of W: PBEsol (330 eV, lengths × 0.9952) and RPBE (330 eV, lengths × 1.0091). Lengths, charges and moments are r²SCAN's. A route is a chain of hops that carries Ti on without end, at least partly along the named direction, and its migration barrier is its highest point over that defect's lowest form. A guest and its vacancy or extra atom travel together, within about half the cell's width, so routes on which they part are left out. Each activation energy counts from the lowest state in its own cell, so where the boundary binds the mover it can have a higher one than the crystal and still carry more. An activation energy adds the cost of forming that defect from the lowest state of Ti in the same cell, with the host's atoms taken from or given to the perfect crystal.", "known_errors": "In random cases without a gap, a second search, twice as hard and on another potential, changed the easiest direction's value by 0.03 eV on average (2% of the mean value), and by over 0.1 eV in 4 of 32, and the other direction's by 0.02 eV on average (1% of the mean value), and by over 0.1 eV in 3 of 32. In tests, mostly of metals' grain boundaries, a new search in a cell of about twice the area changed the easiest direction's value by 0.15 eV on average (8% of the mean value), and by over 0.1 eV in 7 of 12, and the other direction's by 0.13 eV on average (6% of the mean value), and by over 0.1 eV in 3 of 11. One ordered boundary or interface at 0 K isn't a real one, which is more disordered and has many routes.", "lab_check": "This sort missed its lab check, of activation energies in metals. Differences between guests in one metal were off by 0.41 eV, or 148% of their measured size. Differences between metals' self-diffusion were off by 0.50 eV, or 54% of their measured size. Most guests' measurements are of the triple product, which includes segregation, and were compared with the route's top over the guest in the perfect crystal. The median of three of our higher-energy boundaries stood for a polycrystal. Each was taken in its easiest direction, though a real polycrystal needs the harder ones too.", "clean_boundary": {"method": "r²SCAN", "crystal": "bcc", "sigma": 5, "disorientation_deg": 36.87, "energy_J_m2": 2.387, "excess_volume_A": 0.31, "work_of_separation_J_m2": 5.77, "roomiest_hole_radius_A": 2.23, "roomiest_hole_radius_in_the_bulk_A": 1.77, "repeat_in_coincidence_cells": 1, "found_by": "A search of 2,115 trials on interatomic potentials, ranked by the learned PET-MAD, varied the grains' slide, the boundary's number of atoms and its repeat, at the crystal's composition. r²SCAN relaxed the lowest candidates, and this is the lowest of those that ended soundly, or the simplest that ties with it."}, "in_the_perfect_crystal": [{"defect": "Ti on a site", "searched": {"PET-MAD": {"starts": 5, "forms": 1}, "r²SCAN": {"forms": 1}}, "forms": [{"form": "A", "Ti": {"neighbours_A": {"W": [2.75, 2.75, 2.75, 2.75, 2.75, 2.75, 2.75, 2.75, 3.16, 3.16, 3.16, 3.16, 3.16, 3.16]}, "next_atom_beyond_those_A": 4.48, "Voronoi_volume_A3": 16.0, "from_the_nearest_W_site_A": 0.0, "Bader_charge_e": 1.28}, "over_the_lowest_form_eV": {"r²SCAN": 0.0}}], "lowest_form_over_the_lowest_state_of_Ti_here_eV": {"r²SCAN": 0.0, "PBEsol": 0.0, "RPBE": 0.0}}, {"defect": "Ti in place of W, with one W vacancy", "searched": {"PET-MAD": {"starts": 25, "forms": 5, "paths": 15}, "r²SCAN": {"forms": 4, "paths": 2, "further_tops_looked_at": 1}}, "forms": [{"form": "A", "Ti": {"neighbours_A": {"W": [2.75, 2.75, 2.75, 2.75, 2.75, 2.75, 2.76, 2.77, 3.16, 3.16, 3.16, 3.16, 3.16, 3.17]}, "next_atom_beyond_those_A": 4.48, "Voronoi_volume_A3": 16.0, "from_the_nearest_W_site_A": 0.0, "Bader_charge_e": 1.28}, "emptiest_W_site_before_it_was_emptied": {"neighbours_A": {"W": [2.74, 2.74, 2.74, 2.74, 2.74, 2.74, 2.74, 2.74, 3.17, 3.17, 3.17, 3.17, 3.17, 3.17]}, "next_atom_beyond_those_A": 4.48, "Voronoi_volume_A3": 15.9}, "nearest_atom_to_that_site_now_A": 2.71, "Ti_to_that_A": 5.25, "over_the_lowest_form_eV": {"r²SCAN": 0.0}}, {"form": "B", "Ti": {"neighbours_A": {"W": [2.75, 2.75, 2.75, 2.75, 2.76, 2.76, 2.76, 2.76, 3.15, 3.15, 3.15, 3.15, 3.16, 3.17]}, "next_atom_beyond_those_A": 4.47, "Voronoi_volume_A3": 16.0, "from_the_nearest_W_site_A": 0.01, "Bader_charge_e": 1.28}, "emptiest_W_site_before_it_was_emptied": {"neighbours_A": {"W": [2.74, 2.74, 2.74, 2.74, 2.74, 2.74, 2.74, 2.74, 3.17, 3.17, 3.17, 3.17, 3.17, 3.17]}, "next_atom_beyond_those_A": 4.48, "Voronoi_volume_A3": 15.9}, "nearest_atom_to_that_site_now_A": 2.71, "Ti_to_that_A": 4.47, "over_the_lowest_form_eV": {"r²SCAN": 0.03}}, {"form": "C", "Ti": {"neighbours_A": {"W": [2.75, 2.75, 2.75, 2.75, 2.75, 2.75, 2.75, 2.79, 3.16, 3.16, 3.16, 3.16, 3.16, 3.16]}, "next_atom_beyond_those_A": 4.48, "Voronoi_volume_A3": 16.0, "from_the_nearest_W_site_A": 0.0, "Bader_charge_e": 1.27}, "emptiest_W_site_before_it_was_emptied": {"neighbours_A": {"W": [2.74, 2.74, 2.74, 2.74, 2.74, 2.74, 2.74, 2.74, 3.17, 3.17, 3.17, 3.17, 3.17, 3.17]}, "next_atom_beyond_those_A": 4.48, "Voronoi_volume_A3": 15.9}, "nearest_atom_to_that_site_now_A": 2.7, "Ti_to_that_A": 5.49, "over_the_lowest_form_eV": {"r²SCAN": 0.1}}, {"form": "D", "Ti": {"neighbours_A": {"W": [2.73, 2.73, 2.73, 2.77, 2.77, 2.78, 2.84, 3.09, 3.09, 3.09, 3.21, 3.21, 3.21]}, "next_atom_beyond_those_A": 4.37, "Voronoi_volume_A3": 17.8, "from_the_nearest_W_site_A": 0.1, "Bader_charge_e": 1.3}, "emptiest_W_site_before_it_was_emptied": {"neighbours_A": {"W": [2.74, 2.74, 2.74, 2.74, 2.74, 2.74, 2.74, 2.74, 3.17, 3.17, 3.17, 3.17, 3.17, 3.17]}, "next_atom_beyond_those_A": 4.48, "Voronoi_volume_A3": 15.9}, "nearest_atom_to_that_site_now_A": 2.64, "Ti_to_that_A": 2.64, "over_the_lowest_form_eV": {"r²SCAN": 0.11}}], "lowest_form_over_the_lowest_state_of_Ti_here_eV": {"r²SCAN": 3.6, "PBEsol": 3.44, "RPBE": 3.23}, "main_hops": [{"hop": 1, "between_forms": ["D", "D"], "atoms_that_move_A": [["Ti", 2.54]], "Ti_at_the_top": {"neighbours_A": {"W": [2.69, 2.69, 2.69, 2.69, 2.69, 2.69]}, "next_atom_beyond_those_A": 3.4, "Voronoi_volume_A3": 19.8, "Bader_charge_e": 1.25}, "top_over_its_two_ends_eV": {"r²SCAN": [1.26, 1.26]}, "top_over_the_lowest_form_eV": {"r²SCAN": 1.38}}, {"hop": 2, "between_forms": ["D", "B"], "atoms_that_move_A": [["W", 2.67]], "W_at_the_top": {"neighbours_A": {"W": [2.67, 2.67, 2.67, 2.69, 2.7, 2.7]}, "next_atom_beyond_those_A": 3.26, "Voronoi_volume_A3": 19.5, "Bader_charge_e": 0.07}, "top_over_its_two_ends_eV": {"r²SCAN": [1.85, 1.94]}, "top_over_the_lowest_form_eV": {"r²SCAN": 1.97}}], "lowest_route_in_any_direction": {"hops_in_a_repeat": 7, "repeat_A": 2.74, "highest_hop": 2, "migration_barrier_eV": {"r²SCAN": 1.97, "PBEsol": 1.85, "RPBE": 1.75}}}, {"defect": "Ti as an interstitial, or on a site beside an interstitial W atom", "not_calculated": "The learned potential put this defect's forms, and any routes that it found, over 1 eV above another's."}], "at_the_boundary": [{"defect": "Ti on a site", "searched": {"PET-MAD": {"starts": 21, "forms": 5}, "r²SCAN": {"forms": 4}}, "forms": [{"form": "A", "Ti": {"height_A": 4.17, "neighbours_A": {"W": [2.74, 2.74, 2.75, 2.75, 2.76, 2.76, 2.78, 2.78, 3.09, 3.15, 3.15, 3.16, 3.16, 3.17]}, "next_atom_beyond_those_A": 4.4, "Voronoi_volume_A3": 16.0, "from_the_nearest_W_site_A": 0.01, "Bader_charge_e": 1.28}, "over_the_lowest_form_eV": {"r²SCAN": 0.0}}, {"form": "B", "Ti": {"height_A": 3.17, "neighbours_A": {"W": [2.66, 2.74, 2.74, 2.74, 2.75, 2.77, 2.77, 2.78, 3.14, 3.16, 3.16, 3.16, 3.19, 3.32]}, "next_atom_beyond_those_A": 4.39, "Voronoi_volume_A3": 16.0, "from_the_nearest_W_site_A": 0.01, "Bader_charge_e": 1.25}, "over_the_lowest_form_eV": {"r²SCAN": 0.07}}], "lowest_form_over_the_lowest_state_of_Ti_here_eV": {"r²SCAN": 0.0, "PBEsol": 0.0, "RPBE": 0.0}}, {"defect": "Ti in place of W, with one W vacancy", "searched": {"PET-MAD": {"starts": 165, "forms": 197, "paths": 957}, "r²SCAN": {"forms": 26, "paths": 18, "further_tops_looked_at": 29}}, "forms": [{"form": "A", "Ti": {"height_A": 0.75, "neighbours_A": {"W": [2.72, 2.84, 2.85, 2.9, 3.01, 3.03, 3.1, 3.12, 3.31, 3.31, 3.32, 3.47]}, "next_atom_beyond_those_A": 3.61, "Voronoi_volume_A3": 21.5, "from_the_nearest_W_site_A": 0.51, "Bader_charge_e": 1.29}, "emptiest_W_site_before_it_was_emptied": {"height_A": 1.23, "neighbours_A": {"W": [2.57, 2.66, 2.67, 2.67, 2.74, 2.76]}, "next_atom_beyond_those_A": 3.08, "Voronoi_volume_A3": 16.9}, "nearest_atom_to_that_site_now_A": 2.07, "Ti_to_that_A": 2.07, "over_the_lowest_form_eV": {"r²SCAN": 0.0}}, {"form": "B", "Ti": {"height_A": 0.06, "neighbours_A": {"W": [2.67, 2.7, 2.78, 2.91, 3.01, 3.03, 3.03, 3.16, 3.21, 3.24, 3.31, 3.32, 3.32]}, "next_atom_beyond_those_A": 4.23, "Voronoi_volume_A3": 19.8, "from_the_nearest_W_site_A": 0.15, "Bader_charge_e": 1.26}, "emptiest_W_site_before_it_was_emptied": {"height_A": 1.23, "neighbours_A": {"W": [2.57, 2.66, 2.67, 2.67, 2.74, 2.76]}, "next_atom_beyond_those_A": 3.08, "Voronoi_volume_A3": 16.9}, "nearest_atom_to_that_site_now_A": 2.33, "Ti_to_that_A": 2.53, "over_the_lowest_form_eV": {"r²SCAN": 0.49}}, {"form": "C", "Ti": {"height_A": 2.06, "neighbours_A": {"W": [2.69, 2.71, 2.78, 2.78, 2.8, 2.82, 2.99, 3.06, 3.13, 3.16, 3.19, 3.25]}, "next_atom_beyond_those_A": 3.73, "Voronoi_volume_A3": 18.4, "from_the_nearest_W_site_A": 0.11, "Bader_charge_e": 1.25}, "emptiest_W_site_before_it_was_emptied": {"height_A": 1.23, "neighbours_A": {"W": [2.57, 2.66, 2.67, 2.67, 2.74, 2.76]}, "next_atom_beyond_those_A": 3.08, "Voronoi_volume_A3": 16.9}, "nearest_atom_to_that_site_now_A": 2.28, "Ti_to_that_A": 2.69, "over_the_lowest_form_eV": {"r²SCAN": 0.64}}, {"form": "D", "Ti": {"height_A": 1.14, "neighbours_A": {"W": [2.53, 2.66, 2.7, 2.79, 2.79, 2.82, 3.07, 3.11, 3.12, 3.13, 3.2]}, "next_atom_beyond_those_A": 3.29, "Voronoi_volume_A3": 17.2, "from_the_nearest_W_site_A": 0.1, "Bader_charge_e": 1.22}, "emptiest_W_site_before_it_was_emptied": {"height_A": 2.15, "neighbours_A": {"W": [2.67, 2.68, 2.73, 2.74, 2.76, 2.76, 2.77, 3.02, 3.14, 3.17, 3.17, 3.18, 3.19]}, "next_atom_beyond_those_A": 4.03, "Voronoi_volume_A3": 16.5}, "nearest_atom_to_that_site_now_A": 1.58, "Ti_to_that_A": 5.09, "host_atoms_well_off_their_sites": 1, "over_the_lowest_form_eV": {"r²SCAN": 1.02}}, {"form": "E", "Ti": {"height_A": 1.08, "neighbours_A": {"W": [2.53, 2.65, 2.75, 2.86, 2.98, 3.02, 3.08, 3.1, 3.12, 3.25, 3.32, 3.33]}, "next_atom_beyond_those_A": 3.91, "Voronoi_volume_A3": 19.6, "from_the_nearest_W_site_A": 0.27, "Bader_charge_e": 1.22}, "emptiest_W_site_before_it_was_emptied": {"height_A": 0.0, "neighbours_A": {"W": [2.67, 2.67, 2.68, 2.68, 3.02, 3.02, 3.08, 3.08, 3.17, 3.17, 3.24, 3.24, 3.34, 3.34]}, "next_atom_beyond_those_A": 4.26, "Voronoi_volume_A3": 18.0}, "nearest_atom_to_that_site_now_A": 2.42, "Ti_to_that_A": 2.42, "over_the_lowest_form_eV": {"r²SCAN": 1.12}}, {"form": "F", "Ti": {"height_A": 1.22, "neighbours_A": {"W": [2.56, 2.64, 2.69, 2.73, 2.8, 3.04, 3.05, 3.09, 3.13, 3.16, 3.23]}, "next_atom_beyond_those_A": 3.4, "Voronoi_volume_A3": 18.3, "from_the_nearest_W_site_A": 0.12, "Bader_charge_e": 1.22}, "emptiest_W_site_before_it_was_emptied": {"height_A": 2.15, "neighbours_A": {"W": [2.67, 2.68, 2.73, 2.74, 2.76, 2.76, 2.77, 3.02, 3.14, 3.17, 3.17, 3.18, 3.19]}, "next_atom_beyond_those_A": 4.03, "Voronoi_volume_A3": 16.5}, "nearest_atom_to_that_site_now_A": 2.5, "Ti_to_that_A": 2.7, "over_the_lowest_form_eV": {"r²SCAN": 1.14}}, {"form": "G", "Ti": {"height_A": 1.18, "neighbours_A": {"W": [2.57, 2.65, 2.66, 2.69, 2.75, 2.79, 3.06, 3.11, 3.12, 3.15, 3.17, 3.18, 3.28]}, "next_atom_beyond_those_A": 4.27, "Voronoi_volume_A3": 16.6, "from_the_nearest_W_site_A": 0.07, "Bader_charge_e": 1.21}, "emptiest_W_site_before_it_was_emptied": {"height_A": 2.15, "neighbours_A": {"W": [2.67, 2.68, 2.73, 2.74, 2.76, 2.76, 2.77, 3.02, 3.14, 3.17, 3.17, 3.18, 3.19]}, "next_atom_beyond_those_A": 4.03, "Voronoi_volume_A3": 16.5}, "nearest_atom_to_that_site_now_A": 2.45, "Ti_to_that_A": 3.97, "over_the_lowest_form_eV": {"r²SCAN": 1.17}}, {"form": "H", "Ti": {"height_A": 1.18, "neighbours_A": {"W": [2.55, 2.68, 2.68, 2.69, 2.77, 2.8]}, "next_atom_beyond_those_A": 3.11, "Voronoi_volume_A3": 17.1, "from_the_nearest_W_site_A": 0.07, "Bader_charge_e": 1.21}, "emptiest_W_site_before_it_was_emptied": {"height_A": 3.16, "neighbours_A": {"W": [2.66, 2.73, 2.74, 2.74, 2.74, 2.74, 2.76, 2.76, 3.16, 3.16, 3.17, 3.17, 3.19, 3.34]}, "next_atom_beyond_those_A": 4.39, "Voronoi_volume_A3": 15.9}, "nearest_atom_to_that_site_now_A": 2.56, "Ti_to_that_A": 6.04, "over_the_lowest_form_eV": {"r²SCAN": 1.52}}], "lowest_form_over_the_lowest_state_of_Ti_here_eV": {"r²SCAN": 2.01, "PBEsol": 2.03, "RPBE": 1.82}, "main_hops": [{"hop": 1, "between_forms": ["B", "E"], "atoms_that_move_A": [["Ti", 2.27]], "Ti_at_the_top": {"height_A": 0.65, "neighbours_A": {"W": [2.52, 2.7, 2.73, 2.79, 2.9, 2.96, 3.27, 3.29]}, "next_atom_beyond_those_A": 3.64, "Voronoi_volume_A3": 21.4, "Bader_charge_e": 1.21}, "top_over_its_two_ends_eV": {"r²SCAN": [1.26, 0.63]}, "top_over_the_lowest_form_eV": {"r²SCAN": 1.75}}, {"hop": 2, "between_forms": ["C", "F"], "atoms_that_move_A": [["Ti", 2.63]], "Ti_at_the_top": {"height_A": 1.49, "neighbours_A": {"W": [2.61, 2.68, 2.69, 2.75, 2.78, 2.81]}, "next_atom_beyond_those_A": 3.39, "Voronoi_volume_A3": 20.6, "Bader_charge_e": 1.15}, "top_over_its_two_ends_eV": {"r²SCAN": [1.3, 0.8]}, "top_over_the_lowest_form_eV": {"r²SCAN": 1.94}}, {"hop": 3, "between_forms": ["one that isn't listed", "one that isn't listed"], "atoms_that_move_A": [["W", 2.74]], "W_at_the_top": {"height_A": 1.53, "neighbours_A": {"W": [2.58, 2.61, 2.7, 2.78, 2.82, 2.84]}, "next_atom_beyond_those_A": 3.31, "Voronoi_volume_A3": 20.0, "Bader_charge_e": 0.01}, "top_over_the_lowest_form_eV": {"r²SCAN": 2.29}}, {"hop": 4, "between_forms": ["one that isn't listed", "one that isn't listed"], "atoms_that_move_A": [["W", 2.82]], "W_at_the_top": {"height_A": 1.58, "neighbours_A": {"Ti": [2.56], "W": [2.6, 2.7, 2.81, 2.84, 2.85]}, "next_atom_beyond_those_A": 3.25, "Voronoi_volume_A3": 19.8, "Bader_charge_e": -0.14}, "top_over_the_lowest_form_eV": {"r²SCAN": 2.3}}, {"hop": 5, "between_forms": ["A", "G"], "atoms_that_move_A": [["W", 2.75]], "W_at_the_top": {"height_A": 1.55, "neighbours_A": {"W": [2.59, 2.65, 2.68, 2.73, 2.75], "Ti": [2.74]}, "next_atom_beyond_those_A": 3.42, "Voronoi_volume_A3": 20.0, "Bader_charge_e": -0.13}, "top_over_its_two_ends_eV": {"r²SCAN": [2.37, 1.2]}, "top_over_the_lowest_form_eV": {"r²SCAN": 2.37}}, {"hop": 6, "between_forms": ["one that isn't listed", "one that isn't listed"], "atoms_that_move_A": [["W", 2.45]], "W_at_the_top": {"height_A": 1.07, "neighbours_A": {"W": [2.61, 2.71, 2.8, 2.81, 2.99, 3.12, 3.13]}, "next_atom_beyond_those_A": 3.36, "Voronoi_volume_A3": 21.3, "Bader_charge_e": 0.12}, "top_over_the_lowest_form_eV": {"r²SCAN": 2.43}}, {"hop": 7, "between_forms": ["one that isn't listed", "one that isn't listed"], "atoms_that_move_A": [["W", 2.75]], "W_at_the_top": {"height_A": 1.53, "neighbours_A": {"W": [2.58, 2.63, 2.69, 2.76, 2.81, 2.82]}, "next_atom_beyond_those_A": 3.33, "Voronoi_volume_A3": 20.0, "Bader_charge_e": 0.03}, "top_over_the_lowest_form_eV": {"r²SCAN": 2.44}}, {"hop": 8, "between_forms": ["H", "D"], "atoms_that_move_A": [["W", 2.63], ["W", 1.26]], "W_at_the_top": {"height_A": 2.4, "neighbours_A": {"W": [2.61, 2.66, 2.73, 2.74, 2.81, 2.83, 2.86, 3.04, 3.29]}, "next_atom_beyond_those_A": 3.49, "Voronoi_volume_A3": 19.0, "Bader_charge_e": 0.04}, "top_over_its_two_ends_eV": {"r²SCAN": [0.97, 1.47]}, "top_over_the_lowest_form_eV": {"r²SCAN": 2.49}}], "lowest_route_along_[001]": {"hops_in_a_repeat": 19, "repeat_A": {"[001]": 3.17, "[1-30]": 0.0}, "highest_hop": 5, "migration_barrier_eV": {"r²SCAN": 2.37, "PBEsol": 2.23, "RPBE": 2.17}}, "lowest_route_along_[1-30]": {"hops_in_a_repeat": 19, "repeat_A": {"[001]": 1.59, "[1-30]": 5.01}, "highest_hop": 8, "migration_barrier_eV": {"r²SCAN": 2.49, "PBEsol": 2.27, "RPBE": 2.23}}}, {"defect": "Ti as an interstitial, or on a site beside an interstitial W atom", "searched": {"PET-MAD": {"starts": 160, "forms": 49, "paths": 1123}, "r²SCAN": {"forms": 16, "paths": 14, "further_tops_looked_at": 23}}, "forms": [{"form": "A", "Ti": {"height_A": 0.39, "neighbours_A": {"W": [2.28, 2.39, 2.52, 2.74, 2.74, 2.76, 2.87]}, "next_atom_beyond_those_A": 2.99, "Voronoi_volume_A3": 15.2, "from_the_nearest_W_site_A": 1.24, "Bader_charge_e": 0.97}, "host_atoms_well_off_their_sites": 1, "over_the_lowest_form_eV": {"r²SCAN": 0.0}}, {"form": "B", "Ti": {"height_A": 1.44, "neighbours_A": {"W": [2.32, 2.4]}, "next_atom_beyond_those_A": 2.64, "Voronoi_volume_A3": 15.3, "from_the_nearest_W_site_A": 0.67, "Bader_charge_e": 1.05}, "W_atom_farthest_off_a_site": {"height_A": 0.25, "neighbours_A": {"Ti": [2.32], "W": [2.44, 2.49, 2.55, 2.56, 2.79, 2.81, 2.81, 2.87]}, "next_atom_beyond_those_A": 3.33, "Voronoi_volume_A3": 14.0, "from_the_nearest_W_site_A": 1.69}, "Ti_to_that_A": 2.32, "host_atoms_well_off_their_sites": 1, "over_the_lowest_form_eV": {"r²SCAN": 0.27}}], "lowest_form_over_the_lowest_state_of_Ti_here_eV": {"r²SCAN": 3.0, "PBEsol": 2.82, "RPBE": 2.85}, "main_hops": [{"hop": 1, "between_forms": ["A", "one that isn't listed"], "atoms_that_move_A": [["Ti", 1.9], ["W", 1.11]], "Ti_at_the_top": {"height_A": 0.03, "neighbours_A": {"W": [2.45, 2.46, 2.49, 2.51, 2.54, 2.54, 2.73, 2.76]}, "next_atom_beyond_those_A": 3.38, "Voronoi_volume_A3": 14.2, "Bader_charge_e": 0.81}, "top_over_the_lowest_form_eV": {"r²SCAN": 0.88}}, {"hop": 2, "between_forms": ["A", "B"], "atoms_that_move_A": [["Ti", 2.41], ["W", 1.47], ["W", 0.99]], "Ti_at_the_top": {"height_A": 0.97, "neighbours_A": {"W": [2.47, 2.48, 2.55, 2.57, 2.6, 2.65, 2.71]}, "next_atom_beyond_those_A": 3.06, "Voronoi_volume_A3": 15.5, "Bader_charge_e": 0.94}, "top_over_its_two_ends_eV": {"r²SCAN": [0.91, 0.64]}, "top_over_the_lowest_form_eV": {"r²SCAN": 0.91}}], "lowest_route_along_[001]": {"hops_in_a_repeat": 3, "repeat_A": {"[001]": 1.58, "[1-30]": 5.01}, "highest_hop": 2, "migration_barrier_eV": {"r²SCAN": 0.91, "PBEsol": 0.83, "RPBE": 0.78}}, "lowest_route_along_[1-30]": {"hops_in_a_repeat": 3, "repeat_A": {"[001]": 1.58, "[1-30]": 5.01}, "highest_hop": 2, "migration_barrier_eV": {"r²SCAN": 0.91, "PBEsol": 0.83, "RPBE": 0.78}}}], "result": {"in the perfect crystal": {"carried_in_r²SCAN_by": "Ti in place of W, with one W vacancy", "activation_energy_eV": {"r²SCAN": 5.57, "PBEsol": 5.29, "RPBE": 4.98}}, "along [001]": {"carried_in_r²SCAN_by": "Ti as an interstitial, or on a site beside an interstitial W atom", "activation_energy_eV": {"r²SCAN": 3.91, "PBEsol": 3.66, "RPBE": 3.63}}, "along [1-30]": {"carried_in_r²SCAN_by": "Ti as an interstitial, or on a site beside an interstitial W atom", "activation_energy_eV": {"r²SCAN": 3.91, "PBEsol": 3.66, "RPBE": 3.63}}, "segregation_energy_eV_negative_if_bound": {"r²SCAN": 0.08, "PBEsol": 0.09, "RPBE": 0.09}, "easiest_top_over_the_lowest_state_in_the_perfect_crystal_eV": {"r²SCAN": 3.99, "PBEsol": 3.74, "RPBE": 3.72}, "easiest_direction_less_the_perfect_crystal_eV": {"r²SCAN": -1.67, "PBEsol": -1.63, "RPBE": -1.35}, "agreement": "The methods agree on the sign. In r²SCAN, PBEsol and RPBE the activation energy is lower along the boundary. They span 0.32 eV, or 19% of the largest.", "with_the_segregation_energy_counted": {"about": "That difference plus the segregation energy is the change in the activation energy of the flux of Ti, while it's dilute and in equilibrium with the perfect crystal. A strongly bound one soon fills its sites, and then gains less.", "easiest_direction_less_the_perfect_crystal_eV": {"r²SCAN": -1.58, "PBEsol": -1.54, "RPBE": -1.26}, "agreement": "The methods agree on the sign. In r²SCAN, PBEsol and RPBE that flux has a lower activation energy along the boundary. They span 0.32 eV, or 20% of the largest."}, "log10_rates": {"about": "The common logarithm of (kT/h) exp(−E/kT), per second, with that activation energy as E. The prefactor is assumed, and entropies and correlation are left out, so it may be off by a few powers of ten.", "at_100_C": {"easiest direction": {"r²SCAN": -39.9, "PBEsol": -36.5, "RPBE": -36.1, "spread": 3.8}, "perfect crystal": {"r²SCAN": -62.3, "PBEsol": -58.6, "RPBE": -54.4, "spread": 7.9}}, "at_400_C": {"easiest direction": {"r²SCAN": -16.1, "PBEsol": -14.3, "RPBE": -14.0, "spread": 2.1}, "perfect crystal": {"r²SCAN": -28.6, "PBEsol": -26.5, "RPBE": -24.1, "spread": 4.5}}}}, "structures": {"of": "Ti as an interstitial, or on a site beside an interstitial W atom, at the boundary, relaxed in r²SCAN", "cell_A": [[7.9225, 5.0106, 0.0], [-7.9225, 5.0106, 0.0], [0.0, 0.0, 26.6772]], "boundary_at_z_A": 13.34, "symbols": "W W W W W W W W W W W W W W W W W W W W W W W W W W W W W W W W W W W W W W W W W W W W W W W W W W W W W W W W W W W W W W W W W W W W W W W W W W W W W W W W W W W W W W W W W W W W W W W W W W W W W W W W W W W W W W W W W W W W W W W W W W W W W W W W W W Ti", "lowest_form_A": [[-1.58, 9.49, 0.0], [-1.21, 6.52, 1.23], [-1.96, 6.52, 25.45], [1.58, 9.49, 0.0], [1.96, 6.52, 1.23], [1.21, 6.52, 25.45], [3.17, 4.48, 0.0], [3.54, 1.51, 1.23], [2.8, 1.51, 25.45], [4.75, 9.49, 0.0], [5.13, 6.52, 1.23], [4.38, 6.52, 25.45], [7.92, 9.49, 0.0], [8.3, 6.52, 1.23], [7.55, 6.52, 25.45], [-2.85, 8.52, 2.13], [-2.83, 5.5, 3.15], [-1.22, 7.52, 4.16], [-2.8, 9.52, 5.13], [-2.78, 6.52, 6.13], [-1.18, 8.52, 7.14], [-4.35, 5.52, 8.14], [-2.74, 7.51, 9.12], [-1.11, 9.5, 10.13], [-1.19, 6.46, 11.1], [-2.58, 8.45, 12.14], [-3.24, 5.53, 13.38], [-3.81, 8.59, 14.52], [-2.07, 6.53, 15.56], [-2.04, 9.5, 16.53], [-3.61, 7.5, 17.55], [-2.01, 5.49, 18.55], [-2.01, 8.51, 19.55], [-3.56, 6.5, 20.54], [-0.37, 9.51, 21.54], [-1.95, 7.51, 22.53], [-3.51, 5.49, 23.53], [-3.49, 8.52, 24.54], [0.32, 8.52, 2.13], [0.34, 5.5, 3.14], [1.94, 7.52, 4.16], [0.37, 9.52, 5.14], [0.39, 6.51, 6.13], [1.98, 8.52, 7.14], [-1.17, 5.5, 8.12], [0.43, 7.51, 9.12], [2.0, 9.54, 10.15], [2.06, 6.48, 11.06], [0.53, 8.4, 12.14], [-0.48, 5.68, 13.5], [-0.42, 8.52, 14.59], [1.02, 6.54, 15.78], [1.18, 9.51, 16.56], [-0.46, 7.51, 17.6], [1.16, 5.48, 18.59], [1.18, 8.51, 19.55], [-0.39, 6.5, 20.55], [2.8, 9.51, 21.54], [1.22, 7.51, 22.52], [-0.34, 5.49, 23.53], [-0.32, 8.52, 24.54], [1.9, 3.51, 2.13], [1.93, 0.49, 3.15], [3.53, 2.51, 4.16], [1.96, 4.51, 5.13], [1.97, 1.5, 6.13], [3.58, 3.51, 7.14], [0.42, 0.5, 8.13], [2.02, 2.51, 9.14], [3.67, 4.51, 10.13], [3.58, 1.51, 11.17], [2.2, 3.59, 12.16], [1.66, 0.51, 13.31], [0.96, 3.42, 14.54], [2.74, 1.49, 15.52], [2.66, 4.49, 16.54], [1.15, 2.47, 17.56], [2.76, 0.49, 18.54], [2.76, 3.49, 19.54], [1.19, 1.49, 20.55], [4.38, 4.5, 21.54], [2.8, 2.5, 22.52], [1.24, 0.48, 23.53], [1.26, 3.51, 24.55], [3.49, 8.52, 2.13], [3.51, 5.5, 3.14], [5.11, 7.52, 4.15], [3.54, 9.53, 5.14], [3.56, 6.52, 6.12], [5.16, 8.53, 7.12], [2.0, 5.5, 8.12], [3.59, 7.52, 9.08], [5.16, 9.54, 10.12], [5.32, 6.58, 10.91], [3.59, 8.5, 12.08], [4.17, 5.84, 12.95], [2.74, 8.47, 14.59], [4.29, 6.43, 15.58], [4.33, 9.5, 16.52], [2.75, 7.5, 17.6], [4.33, 5.48, 18.55], [4.35, 8.5, 19.53], [2.78, 6.5, 20.55], [5.96, 9.51, 21.54], [4.39, 7.51, 22.52], [2.82, 5.49, 23.53], [2.85, 8.52, 24.54], [6.66, 8.52, 2.13], [6.68, 5.5, 3.14], [8.29, 7.52, 4.15], [6.71, 9.52, 5.13], [6.73, 6.51, 6.12], [8.34, 8.53, 7.13], [5.18, 5.51, 8.1], [6.8, 7.54, 9.07], [8.39, 9.53, 10.16], [8.38, 6.55, 11.15], [6.78, 8.55, 12.08], [6.71, 5.63, 13.21], [5.78, 8.37, 14.52], [7.52, 6.44, 15.57], [7.43, 9.47, 16.54], [5.91, 7.48, 17.56], [7.51, 5.48, 18.55], [7.51, 8.49, 19.53], [5.95, 6.5, 20.55], [9.14, 9.51, 21.55], [7.56, 7.51, 22.52], [6.0, 5.49, 23.53], [6.02, 8.52, 24.54], [2.02, 5.83, 13.72]], "top_of_the_easiest_route_A": [[-1.58, 9.49, 0.0], [-1.21, 6.52, 1.23], [-1.96, 6.52, 25.45], [1.58, 9.49, 0.0], [1.96, 6.52, 1.23], [1.21, 6.52, 25.45], [3.17, 4.48, 0.0], [3.54, 1.51, 1.23], [2.8, 1.51, 25.45], [4.75, 9.49, 0.0], [5.13, 6.52, 1.23], [4.38, 6.52, 25.45], [7.92, 9.49, 0.0], [8.3, 6.52, 1.23], [7.55, 6.52, 25.45], [-2.86, 8.53, 2.13], [-2.85, 5.51, 3.14], [-1.26, 7.53, 4.15], [-2.84, 9.53, 5.13], [-2.83, 6.53, 6.13], [-1.24, 8.54, 7.14], [-4.41, 5.54, 8.13], [-2.81, 7.54, 9.11], [-1.2, 9.54, 10.13], [-1.25, 6.52, 11.13], [-2.73, 8.52, 12.1], [-3.2, 5.58, 13.32], [-3.48, 8.48, 14.64], [-1.95, 6.45, 15.53], [-1.95, 9.45, 16.6], [-3.52, 7.44, 17.56], [-1.93, 5.46, 18.52], [-1.94, 8.49, 19.56], [-3.5, 6.48, 20.55], [-0.33, 9.5, 21.55], [-1.91, 7.5, 22.53], [-3.49, 5.49, 23.53], [-3.48, 8.52, 24.55], [0.3, 8.53, 2.13], [0.32, 5.51, 3.14], [1.91, 7.53, 4.15], [0.33, 9.53, 5.13], [0.34, 6.53, 6.13], [1.92, 8.54, 7.13], [-1.24, 5.53, 8.12], [0.36, 7.52, 9.13], [1.92, 9.56, 10.12], [1.95, 6.53, 11.16], [0.39, 8.47, 12.09], [-0.26, 5.63, 13.45], [-0.4, 8.53, 14.58], [1.15, 6.56, 15.71], [1.26, 9.51, 16.55], [-0.37, 7.47, 17.58], [1.21, 5.48, 18.58], [1.24, 8.5, 19.55], [-0.34, 6.48, 20.55], [2.84, 9.5, 21.54], [1.25, 7.51, 22.53], [-0.32, 5.49, 23.53], [-0.31, 8.52, 24.55], [1.89, 3.52, 2.13], [1.9, 0.5, 3.14], [3.5, 2.52, 4.15], [1.92, 4.52, 5.14], [1.92, 1.52, 6.13], [3.52, 3.53, 7.13], [0.36, 0.52, 8.12], [1.94, 2.53, 9.12], [3.56, 4.55, 10.12], [3.52, 1.53, 11.13], [2.03, 3.55, 12.0], [1.69, 0.46, 13.24], [0.49, 2.78, 13.88], [2.8, 1.51, 15.46], [2.84, 4.47, 16.72], [1.22, 2.47, 17.52], [2.82, 0.47, 18.54], [2.82, 3.46, 19.57], [1.25, 1.48, 20.54], [4.42, 4.49, 21.55], [2.84, 2.49, 22.53], [1.26, 0.48, 23.53], [1.27, 3.5, 24.55], [3.47, 8.53, 2.13], [3.49, 5.51, 3.14], [5.08, 7.53, 4.15], [3.5, 9.54, 5.13], [3.51, 6.53, 6.12], [5.1, 8.54, 7.12], [1.94, 5.53, 8.13], [3.51, 7.54, 9.1], [5.09, 9.57, 10.09], [5.19, 6.58, 11.0], [3.54, 8.56, 12.04], [3.85, 5.88, 12.97], [2.74, 8.39, 14.54], [4.34, 6.39, 15.58], [4.38, 9.49, 16.51], [2.82, 7.5, 17.6], [4.41, 5.48, 18.59], [4.41, 8.49, 19.53], [2.83, 6.49, 20.56], [6.01, 9.5, 21.54], [4.43, 7.51, 22.52], [2.85, 5.49, 23.54], [2.86, 8.52, 24.54], [6.64, 8.53, 2.13], [6.66, 5.51, 3.14], [8.25, 7.54, 4.15], [6.67, 9.53, 5.13], [6.68, 6.53, 6.12], [8.28, 8.54, 7.13], [5.12, 5.53, 8.11], [6.72, 7.55, 9.08], [8.28, 9.56, 10.12], [8.28, 6.53, 11.11], [6.67, 8.59, 12.02], [6.55, 5.58, 13.24], [5.75, 8.4, 14.52], [7.47, 6.34, 15.66], [7.59, 9.45, 16.44], [5.96, 7.49, 17.56], [7.58, 5.47, 18.57], [7.57, 8.48, 19.52], [6.0, 6.49, 20.56], [9.17, 9.5, 21.55], [7.59, 7.51, 22.52], [6.02, 5.49, 23.54], [6.03, 8.52, 24.54], [2.09, 4.76, 14.3]]}, "run_times": ["search for forms and paths on the learned potential PET-MAD, 28 runs (127 to 131 atoms): 3 to 1,640 s each on 8 vCPUs (AMD EPYC, Intel Xeon).", "search for forms and paths on the learned potential PET-MAD, 2 runs (129 to 131 atoms): 3,103 to 5,563 s each on 16 vCPUs (AMD EPYC).", "force constants on the learned potential PET-MAD, from which DFT's optimiser starts, 27 runs (129 to 131 atoms): 30 to 209 s each on 8 vCPUs (AMD EPYC, Intel Xeon).", "r²SCAN relaxations of forms, paths and saddles in the DFT code, 37 runs (129 to 131 atoms): 11 to 282 s each on one H100.", "r²SCAN single point, with a search for lower electronic states, in the DFT code, 24 runs (128 to 131 atoms): 38 to 60 s each on one H100.", "PBEsol stresses of the perfect crystal, for its lattice, in the DFT code (1 atoms): 4 s on 16 vCPUs (AMD EPYC).", "PBEsol single point, with a search for lower electronic states, in the DFT code, 8 runs (129 to 131 atoms): 21 to 31 s each on one H100.", "RPBE stresses of the perfect crystal, for its lattice, in the DFT code (1 atoms): 5 s on 16 vCPUs (AMD EPYC).", "RPBE single point, with a search for lower electronic states, in the DFT code, 8 runs (129 to 131 atoms): 22 to 36 s each on one H100.", "PBEsol single point, with a search for lower electronic states, in the DFT code, 2 runs (128 to 130 atoms): 88 to 247 s each on 16 vCPUs (AMD EPYC).", "RPBE single point, with a search for lower electronic states, in the DFT code, 2 runs (128 to 130 atoms): 81 to 283 s each on 16 vCPUs (AMD EPYC).", "r²SCAN relaxations of forms, paths and saddles in the DFT code, 5 runs (127 to 128 atoms): 152 to 631 s each on 8 vCPUs (AMD EPYC).", "PBEsol single point, with a search for lower electronic states, in the DFT code, 4 runs (127 to 128 atoms): 13 to 20 s each on one H200.", "RPBE single point, with a search for lower electronic states, in the DFT code, 4 runs (127 to 128 atoms): 18 to 21 s each on one H200.", "r²SCAN single point, with a search for lower electronic states, in the DFT code, 7 runs (127 to 128 atoms): 248 to 293 s each on 16 vCPUs (AMD EPYC)."]}